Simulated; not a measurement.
{"material": "amorphous Al₆₁Si₃₁Sr₈ oxide", "family": "silicate, aluminate and oxynitride glasses", "design": {"Al": 61, "Mg": 0, "Sr": 8, "La": 0, "Y": 0, "Sc": 0, "Ta": 0, "Ti": 0, "nitrogen": 0}, "nominal_atomic_percent": {"Al": 23.33, "Si": 11.86, "Sr": 3.06, "O": 61.76}, "method": "One small cell of this glass, which a learned potential quenched from the melt. r²SCAN in the DFT code relaxed the atoms without spin, in a cell whose volume the potential had set, and HSE06 was run on the result. A gap lies between a cell's highest filled and lowest empty levels at Γ, so tail and defect states count. The formation energy is from the elements' crystals and O₂ and N₂ molecules, with no correction. The quench is many orders of magnitude faster than any real melt's, and the glass has no hydrogen or pores, so a deposited film may be denser or lighter. This composition may crystallise or unmix when it is really melted.", "check_against_measurements": "None of these values has been checked against measurements.", "atoms_in_the_cell": {"Al": 18, "O": 47, "Si": 9, "Sr": 2}, "shows_crystalline_order": false, "formation_energy_ev_per_atom": -3.089, "r2scan_gap_ev": 4.567, "hse06_gap_ev": 5.633, "relaxation": {"converged": true, "steps": 6, "energy_change_ev": -0.069, "largest_force_left_ev_per_angstrom": 0.051}, "structure_from_the_learned_potential": {"cubic_cell_side_angstrom": 9.968, "positions_angstrom": {"Al": [[1.923, 7.096, 8.631], [6.663, 6.316, 3.595], [2.42, 7.9, 4.202], [6.955, 9.186, 2.696], [1.741, 4.419, 1.406], [0.047, 6.654, 6.208], [6.757, 6.024, 6.687], [2.713, 1.516, 1.14], [2.038, 9.028, 6.891], [7.035, 4.932, 9.217], [7.541, 8.529, 5.687], [4.874, 4.582, 4.393], [5.526, 2.468, 9.883], [8.953, 3.737, 6.998], [9.557, 2.713, 4.114], [1.45, 4.011, 7.789], [4.103, 5.291, 9.075], [3.839, 6.192, 1.813]], "O": [[1.031, 3.717, 4.333], [0.843, 7.765, 7.371], [8.683, 2.868, 5.565], [9.163, 8.999, 4.958], [6.909, 8.001, 4.015], [0.031, 3.072, 8.288], [7.17, 9.871, 6.808], [6.678, 1.503, 8.965], [8.602, 9.783, 2.415], [5.679, 9.036, 8.909], [6.293, 5.372, 5.089], [0.313, 4.991, 6.753], [0.918, 8.581, 2.956], [0.405, 1.15, 3.847], [1.509, 2.737, 1.08], [6.937, 6.672, 9.171], [3.1, 7.786, 2.438], [1.946, 9.958, 0.984], [5.952, 0.467, 3.323], [4.703, 0.974, 7.343], [7.964, 4.148, 0.44], [3.641, 1.519, 2.6], [6.395, 8.266, 1.346], [5.116, 2.892, 4.118], [4.556, 6.844, 0.149], [1.25, 6.494, 4.809], [5.101, 5.697, 2.94], [2.422, 5.298, 2.846], [4.832, 5.81, 7.426], [5.946, 7.69, 6.462], [2.239, 9.328, 5.218], [1.599, 7.506, 0.306], [2.788, 2.885, 7.442], [7.966, 5.725, 2.669], [5.449, 4.119, 9.297], [2.362, 5.415, 8.406], [3.286, 4.561, 5.154], [8.869, 3.201, 2.589], [0.201, 5.177, 1.315], [2.161, 0.426, 7.927], [3.829, 1.764, 9.669], [8.292, 6.927, 6.247], [3.282, 4.885, 0.685], [5.904, 2.418, 1.575], [7.54, 4.648, 7.561], [3.298, 7.907, 7.62], [3.769, 7.169, 5.125]], "Si": [[1.95, 5.021, 4.384], [9.719, 9.645, 3.605], [4.408, 7.186, 6.593], [8.738, 4.634, 1.804], [1.85, 8.481, 1.547], [5.943, 7.755, 9.872], [5.239, 1.825, 2.902], [6.137, 0.321, 7.947], [3.335, 1.501, 8.091]], "Sr": [[2.706, 1.831, 4.895], [9.147, 1.866, 0.404]]}}, "structure_relaxed_by_dft": {"cubic_cell_side_angstrom": 9.968, "positions_angstrom": {"Al": [[1.938, 7.111, 8.648], [6.665, 6.325, 3.558], [2.422, 7.912, 4.219], [6.943, 9.187, 2.711], [1.739, 4.413, 1.394], [0.056, 6.653, 6.216], [6.779, 6.009, 6.649], [2.726, 1.507, 1.151], [2.027, 9.045, 6.9], [7.049, 4.934, 9.217], [7.54, 8.532, 5.687], [4.883, 4.581, 4.372], [5.553, 2.463, 9.884], [8.953, 3.715, 7.001], [9.543, 2.723, 4.112], [1.429, 4.021, 7.821], [4.106, 5.274, 9.078], [3.821, 6.182, 1.811]], "O": [[1.029, 3.727, 4.316], [0.841, 7.769, 7.389], [8.684, 2.862, 5.568], [9.155, 9.037, 4.974], [6.915, 7.997, 4.022], [0.022, 3.065, 8.3], [7.154, 9.89, 6.782], [6.673, 1.489, 8.943], [8.586, 9.789, 2.425], [5.689, 9.025, 8.901], [6.316, 5.361, 5.054], [0.315, 4.99, 6.76], [0.914, 8.593, 2.973], [0.406, 1.167, 3.823], [1.528, 2.727, 1.083], [6.931, 6.669, 9.216], [3.103, 7.806, 2.449], [1.923, 9.966, 0.99], [5.975, 0.474, 3.379], [4.67, 0.952, 7.339], [7.969, 4.113, 0.42], [3.666, 1.482, 2.596], [6.357, 8.278, 1.362], [5.114, 2.89, 4.101], [4.533, 6.844, 0.147], [1.259, 6.501, 4.815], [5.098, 5.692, 2.921], [2.408, 5.323, 2.826], [4.805, 5.792, 7.42], [5.959, 7.66, 6.478], [2.228, 9.343, 5.23], [1.591, 7.519, 0.32], [2.786, 2.904, 7.488], [7.955, 5.739, 2.61], [5.46, 4.118, 9.3], [2.348, 5.425, 8.445], [3.286, 4.555, 5.124], [8.868, 3.206, 2.581], [0.197, 5.145, 1.273], [2.131, 0.448, 7.934], [3.843, 1.751, 9.675], [8.302, 6.926, 6.222], [3.304, 4.846, 0.694], [5.931, 2.378, 1.566], [7.552, 4.661, 7.558], [3.301, 7.925, 7.619], [3.782, 7.2, 5.131]], "Si": [[1.946, 5.029, 4.362], [9.704, 9.669, 3.608], [4.412, 7.178, 6.603], [8.728, 4.622, 1.782], [1.844, 8.494, 1.573], [5.928, 7.757, 9.887], [5.259, 1.811, 2.904], [6.126, 0.315, 7.93], [3.329, 1.504, 8.104]], "Sr": [[2.724, 1.849, 4.869], [9.191, 1.846, 0.425]]}}, "run_times": ["a learned potential's quench at 7 K/ps in LAMMPS, 4 melts to a run, 4 runs (397 to 403 atoms): 2,850 to 2,898 s each on 4 vCPUs (Intel Xeon).", "a learned potential's quench of 6 small cells in LAMMPS (78 atoms): 244 s on 4 vCPUs (AMD EPYC).", "r²SCAN relaxation, 6 runs (76 to 79 atoms): 23 to 36 s each on 16 vCPUs (Intel Xeon).", "r²SCAN single point, 6 runs (76 to 79 atoms): 7 to 15 s each on 16 vCPUs (Intel Xeon).", "HSE06 single point, 6 runs (76 to 79 atoms): 20 to 32 s each on 16 vCPUs (AMD EPYC, Intel Xeon)."]}